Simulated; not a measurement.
{"material": "P6₃/mmc Lu(0001) on I4₁/amd YVO₄(100)", "family": "metals on semiconductors and insulators", "design": {"substrate": "YVO4", "film": "Lu", "fit": 1}, "method": "One abrupt interface between two stoichiometric slabs in vacuum, at 0 K, with the film strained to the substrate. Indices are on the axes of each space group's standard setting. Each crystal was relaxed beforehand in r²SCAN+rVV10 in VASP. The learned potential PET-MAD ranked its faces and endings, and with D3 chose the arrangement, and but for magnetic metals and some other magnets set the film's thinning and inner displacements and each slab's far face, which DFT holds as they are. r²SCAN+rVV10 in our DFT code (PAW, 480 eV, dipole correction) relaxed up to 6 Å on each side of the interface, and the same atoms of each slab alone, for up to three pairs of endings. The values are those of the pair with the highest work of separation less the cost of its two cuts, which is the potential's less what the bare slabs gain in DFT. Band edges are those of the unstrained bulk crystals in HSE06, plus any spin–orbit shift from r²SCAN in VASP, lined up by the atoms' potentials in each slab's middle, and followed to the interface along any field there.", "check_against_measurements": {"summary": "The barriers were compared with published measurements on 249 pairs, whatever face was measured and with a pair's two barriers related by its measured gap, and were 0.45 eV off for electrons and 0.53 for holes (root mean square), with the largest misses on wide gaps. Their differences between two substrates under one metal beat predicting none, though for electrons only narrowly without the gaps of over 5 eV, but those between two metals on one substrate didn't: they were 0.44 eV off against 0.38, though 70% of those measured at 0.2 eV or more had the right sign. The works were compared with those of 62 pairs, mostly from liquid drops on ceramics or glass and then raised by 28% (the median by which the solid metals' calculated surface energies exceed their liquids' measured surface tensions), and were 0.76 J/m² too high on average, most of all on nitrides, SiC and diamond, and their differences were worse than predicting none (1.04 against 0.54 J/m²). The dipole is unchecked. Where two metals' barriers were calculated to differ by 0.65 eV or more, the measured difference was typically a third of that, so a ranking of metals is the calculation's, and may not hold in real contacts. The 25 electron barriers that were calculated at 0.6 eV or less, with 1.5 eV or more for holes, were 0.5 eV too low on average. About a fifth of the library was added after this comparison: most of its magnets, ordered alloys and semimetals, every crystal of over 24 atoms, and those with Pr, Nd or a noble gas. Eleven electron barriers with those metals, seven of them Cr's, were then 0.77 eV off, or 0.43 without Cr on BN, which was 2.2 eV too low. Three more were stopped unfinished.", "properties": {"electron barrier": {"bar": "missed, with an error in a change of substrate of 0.63 eV, against a bar of 0.40 and 1.31 for predicting no change", "least_change_taken_as_resolved": "0.65 eV"}, "hole barrier": {"bar": "missed, with an error in a change of substrate of 0.80 eV, against a bar of 0.40 and 1.71 for predicting no change", "least_change_taken_as_resolved": "0.8 eV"}}, "failed": {"a barrier's change between two metals on one substrate": "an error of 0.44 eV, against a bar of 0.40 and 0.38 for predicting no change", "work of separation": "an error in a change of 1.04 J/m², against a bar of 0.45 and 0.54 for predicting no change"}}, "known_limit": "Against measurements of liquid metals on crystals with a gap, this method's works of separation did worse than predicting no change. They are those of ideal, clean faces, and can be many times the measured ones, above all on diamond, SiC and nitrides. Where our DFT code holds a lanthanide's 4f shell in the core, it uses pslibrary's PAW files with an added f projector. That projector was set by agreement with VASP, so a repeat in VASP isn't wholly independent. Our DFT code often warns that a k-mesh, which is shifted off Γ, lacks the crystal's symmetry. For 107 bulk crystals with that warning, the HSE06 gaps were within 0.1 eV of VASP's. Its effect on the slabs is untested.", "warnings": ["The 4f electrons of Lu are held in the core, as for a trivalent atom, by pslibrary's PAW files with an added f projector that was set by agreement with VASP.", "Nothing tests how far the two crystals would react in time, or whether this interface could be grown. Other faces, endings or oxygen contents can give very different values."], "caution": "Some of these results are doubtful; see the notes after them.", "substrate": {"formula": "YVO4", "space_group": "I4_1/amd", "lattice_lengths_A": [7.104, 7.104, 6.284], "face": "(100)", "cells_in_the_ending": 1, "outer_planes_before_relaxing": "O₂, Y₂V₂O₄ at 1.3 Å, O₂ at 2.6 Å", "on_the_relaxed_bare_face": "each element's outermost atom lies at a depth of 0.0 Å for O, 1.2 Å for V and 1.3 Å for Y", "hse06_gap_eV": 4.45, "r2scan_rvv10_gap_without_spin_orbit_coupling_eV": 3.3, "spin_orbit_coupling_included": true, "bare_ionisation_energy_eV": 8.65, "bare_electron_affinity_eV": 4.2}, "film": {"formula": "Lu", "space_group": "P6_3/mmc", "lattice_lengths_A": [3.5, 3.5, 5.46], "face": "(0001)", "cells_in_the_ending": 1, "outer_planes_before_relaxing": "Lu, Lu at 2.7 Å", "note": "The lattice lengths are the unstrained crystal's, and the bare levels the strained film's.", "bare_work_function_eV": 3.41}, "fit": "4 cells of Lu(0001) on 1 of YVO₄(100), with [1-100] along [001], in 44.6 Å² and 92 atoms; the film is strained by +3.7% and +1.5% in the plane and −1.3% along its normal", "values": {"electron_barrier_eV": 0.29, "hole_barrier_eV": 4.16, "work_of_separation_J_per_m2": 2.58, "shortest_distance_across_A": 2.14, "interface_dipole_eV": -1.08}, "standard_errors": {"electron_barrier_eV": 0.2, "hole_barrier_eV": 0.2, "interface_dipole_eV": 0.2}, "definitions": {"electron_barrier_eV": "The substrate's conduction edge less the Fermi level.", "hole_barrier_eV": "The Fermi level less the substrate's valence edge.", "work_of_separation_J_per_m2": "The energy to part the interface into two relaxed slabs, with the film still strained.", "shortest_distance_across_A": "The shortest distance between an atom of the substrate and one of the film.", "interface_dipole_eV": "How far joining raises the film's levels against the substrate's, from where a common vacuum level puts them.", "standard_errors": "Rough allowances for tied endings, a field in a slab, charge in r²SCAN's bands or a semimetal's gap on the k-mesh. They aren't statistical, and leave out the method's own error."}, "search": ["the learned potential PET-MAD, with D3's dispersion, relaxed 32 placings, and has a work of separation of 2.42 J/m² for this one", "YVO₄ ends, before relaxing and in one cell of its face, in O₂, Y₂V₂O₄ at 1.3 Å, O₂ at 2.6 Å", "Lu ends, before relaxing and in one cell of its face, in Lu, Lu at 2.7 Å"], "other_endings": [], "bonding": "shortest distance across 2.14 Å (Lu–O, the film's atom first); contacts within 1.17 times their covalent radii and 0.7 Å of both atoms' shortest: Lu–O 22.4 per nm² at 2.14–2.51 Å, Lu–V 2.2 per nm² at 2.83 Å", "structure": {"cell_A": [[6.284, 0.0, 0.0], [0.0, 7.104, 0.0], [0.0, 0.0, 46.08]], "symbols": "O O Y Y V V O O O O O O O O Y Y V V O O O O O O O O Y Y V V O O O O O O O O Y Y V V O O O O O O O O Y Y V V O O O O O O O O Y Y V V O O O O O O Lu Lu Lu Lu Lu Lu Lu Lu Lu Lu Lu Lu Lu Lu Lu Lu Lu Lu Lu Lu", "substrate_atoms": 72, "positions_from_the_learned_potential_A": [[5.12, 3.55, 6.9], [5.88, 0.0, 6.9], [1.53, 7.1, 8.22], [3.18, 3.55, 8.22], [6.28, 3.55, 8.08], [4.73, 7.1, 8.09], [1.14, 2.25, 8.03], [3.58, 1.3, 8.03], [1.14, 4.85, 8.03], [3.58, 5.8, 8.03], [5.78, 7.1, 9.46], [5.22, 3.55, 9.46], [2.04, 7.1, 10.4], [2.68, 3.55, 10.4], [4.73, 3.55, 11.69], [6.27, 7.1, 11.69], [3.14, 7.1, 11.71], [1.58, 3.55, 11.71], [4.23, 5.8, 11.72], [0.48, 4.86, 11.72], [4.23, 1.31, 11.72], [0.49, 2.24, 11.72], [2.67, 3.55, 13.02], [2.05, 0.0, 13.02], [5.19, 3.55, 13.94], [5.81, 0.0, 13.94], [1.57, 0.0, 15.26], [3.14, 3.55, 15.26], [0.0, 3.55, 15.26], [4.71, 0.0, 15.26], [1.09, 2.24, 15.26], [3.62, 1.31, 15.26], [1.09, 4.87, 15.26], [3.62, 5.79, 15.26], [5.81, 0.0, 16.57], [5.19, 3.55, 16.57], [2.05, 0.0, 17.49], [2.67, 3.55, 17.49], [4.71, 3.55, 18.81], [0.0, 0.0, 18.81], [3.14, 0.0, 18.81], [1.57, 3.55, 18.81], [4.24, 5.79, 18.81], [0.48, 4.87, 18.81], [4.24, 1.31, 18.81], [0.48, 2.24, 18.81], [2.67, 3.55, 20.12], [2.05, 0.0, 20.12], [5.19, 3.55, 21.05], [5.81, 0.0, 21.05], [1.58, 0.0, 22.31], [3.18, 3.55, 22.27], [0.06, 3.55, 22.29], [4.7, 0.0, 22.34], [1.13, 2.24, 22.32], [3.61, 1.31, 22.38], [1.14, 4.87, 22.31], [3.61, 5.8, 22.38], [5.7, 0.0, 23.74], [5.36, 3.56, 23.68], [1.86, 7.1, 24.69], [2.78, 3.55, 24.54], [4.69, 3.56, 25.74], [6.19, 0.0, 25.89], [3.06, 0.01, 25.93], [1.55, 3.56, 25.78], [4.2, 5.75, 26.21], [0.41, 4.85, 26.27], [4.2, 1.37, 26.22], [0.41, 2.26, 26.27], [2.62, 3.56, 27.33], [2.1, 0.01, 27.51], [3.62, 5.31, 39.18], [4.7, 3.54, 36.59], [3.62, 5.32, 33.92], [4.79, 3.55, 31.13], [3.55, 5.36, 28.38], [3.62, 1.76, 39.18], [4.7, 7.09, 36.59], [3.62, 1.77, 33.92], [4.52, 7.1, 31.27], [3.55, 1.76, 28.39], [0.48, 7.08, 39.18], [1.56, 5.32, 36.59], [0.47, 7.1, 33.92], [1.6, 5.22, 31.34], [0.63, 7.1, 29.12], [0.48, 3.53, 39.18], [1.56, 1.76, 36.59], [0.47, 3.55, 33.92], [1.6, 1.86, 31.35], [0.54, 3.56, 28.43]], "relaxed_positions_A": [[5.12, 3.55, 6.9], [5.88, 0.0, 6.9], [1.53, 7.1, 8.22], [3.18, 3.55, 8.22], [6.28, 3.55, 8.08], [4.73, 7.1, 8.09], [1.14, 2.25, 8.03], [3.58, 1.3, 8.03], [1.14, 4.85, 8.03], [3.58, 5.8, 8.03], [5.78, 7.1, 9.46], [5.22, 3.55, 9.46], [2.04, 7.1, 10.4], [2.68, 3.55, 10.4], [4.73, 3.55, 11.69], [6.27, 7.1, 11.69], [3.14, 7.1, 11.71], [1.58, 3.55, 11.71], [4.23, 5.8, 11.72], [0.48, 4.86, 11.72], [4.23, 1.31, 11.72], [0.49, 2.24, 11.72], [2.67, 3.55, 13.02], [2.05, 0.0, 13.02], [5.19, 3.55, 13.94], [5.81, 0.0, 13.94], [1.57, 0.0, 15.26], [3.14, 3.55, 15.26], [0.0, 3.55, 15.26], [4.71, 0.0, 15.26], [1.09, 2.24, 15.26], [3.62, 1.31, 15.26], [1.09, 4.87, 15.26], [3.62, 5.79, 15.26], [5.81, 0.0, 16.57], [5.19, 3.55, 16.57], [2.05, 0.0, 17.49], [2.67, 3.55, 17.49], [4.71, 3.55, 18.81], [0.0, 0.0, 18.81], [3.14, 0.0, 18.81], [1.57, 3.55, 18.81], [4.24, 5.79, 18.81], [0.48, 4.87, 18.81], [4.24, 1.31, 18.81], [0.48, 2.24, 18.81], [2.67, 3.55, 20.12], [2.05, 0.0, 20.12], [5.19, 3.55, 21.05], [5.81, 0.0, 21.05], [1.56, 0.0, 22.36], [3.18, 3.55, 22.31], [0.06, 3.55, 22.3], [4.69, 0.0, 22.34], [1.14, 2.23, 22.32], [3.6, 1.31, 22.37], [1.14, 4.87, 22.32], [3.6, 5.79, 22.37], [5.7, -0.0, 23.72], [5.35, 3.55, 23.69], [1.87, 7.1, 24.67], [2.77, 3.55, 24.53], [4.66, 3.55, 25.75], [6.21, -0.0, 25.86], [3.06, -0.0, 25.94], [1.53, 3.55, 25.79], [4.2, 5.73, 26.26], [0.42, 4.86, 26.32], [4.2, 1.38, 26.25], [0.42, 2.24, 26.32], [2.59, 3.55, 27.37], [2.13, -0.0, 27.56], [3.71, 5.31, 39.27], [4.78, 3.55, 36.68], [3.7, 5.33, 34.01], [4.82, 3.55, 31.17], [3.51, 5.35, 28.35], [3.71, 1.76, 39.27], [4.78, 7.1, 36.68], [3.7, 1.78, 34.01], [4.63, 7.1, 31.31], [3.51, 1.75, 28.35], [0.57, 7.09, 39.27], [1.64, 5.32, 36.68], [0.56, 7.1, 34.01], [1.66, 5.26, 31.38], [0.62, 7.11, 29.08], [0.57, 3.54, 39.27], [1.64, 1.77, 36.68], [0.56, 3.55, 34.01], [1.67, 1.86, 31.37], [0.55, 3.55, 28.45]], "largest_force_eV_per_A": 0.068}, "notes_on_the_results": {"warnings": ["The Fermi level has reached r²SCAN's own conduction band, whose carriers hold it back, so the barriers are less sure. The edges are read just behind the relaxed atoms."]}, "run_times": ["structure search with the learned potential PET-MAD and D3 (92 atoms): 137 s on 16 vCPUs (AMD EPYC).", "r²SCAN+rVV10 potentials and edges of a bulk crystal in our DFT code (12 atoms): 9 s on 16 vCPUs (AMD EPYC).", "HSE06 band edges of a bulk crystal in our DFT code (12 atoms): 21 s on 16 vCPUs (Intel Xeon).", "r²SCAN+rVV10 relaxation of a slab in our DFT code, 2 runs (20 to 92 atoms): 37 to 1,132 s each on 16 vCPUs (Intel Xeon).", "r²SCAN+rVV10 single point of a slab in our DFT code, 2 runs (20 to 92 atoms): 53 to 1,412 s each on 16 vCPUs (Intel Xeon).", "r²SCAN+rVV10 relaxation of a slab in our DFT code (72 atoms): 74 s on 16 vCPUs (Intel Xeon).", "r²SCAN+rVV10 single point of a slab in our DFT code (72 atoms): 149 s on 16 vCPUs (Intel Xeon)."]}